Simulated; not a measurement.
{"series": "Paramagnetic defects on a site of Si in 3C-SiC, at the charge -2", "what_changes": "what is there (a small v is a vacancy)", "about": "These values are gathered from the members' own records, and the series may have further members that aren't given here. A pair of members is compared in the methods that have both. The methods disagree on it if two put it in opposite orders, each by more than any stated margin, and it's otherwise too close to tell if one is within that margin. Signs are counted likewise. A percentage is null where the mean size is within the margin. Agreement between methods doesn't show that they're right.", "quantities": [{"quantity": "the principal hyperfine coupling of ¹³C, for the shell and along the axis where it's largest in HSE06, in MHz", "methods_and_checks": ["These are calculated by DFT in VASP, in HSE06, a dielectric-dependent PBE0, r²SCAN and PBEsol, all at HSE06's static structure, with no spin–orbit coupling. Even in the hybrids, a small isotropic part can be off by tens of per cent or more for that reason, as each record's tests on radicals show. Each cell has one k-point. For the same spin density a coupling goes as 1/S. Against measured couplings, HSE06's median error in size was 7% for nuclei other than transition-metal guests' own, which passed our check, and 39% for those, which missed it: d³ and d⁵ ions were too small, and the d⁷ and d⁸ ions of Co, Ni and Cu too large."], "members": [{"member": "Ag_Si, S = 1/2", "note": "its own record has a further note", "HSE06": 130.0, "DD-PBE0": 118.0, "r²SCAN": 148.0}, {"member": "Au_Si, S = 1/2", "note": "its own record has a further note", "HSE06": 109.0, "DD-PBE0": 99.4, "r²SCAN": 127.0}, {"member": "Co_Si, S = 3/2", "note": "its own record has a further note", "HSE06": 3.63, "DD-PBE0": 4.49, "r²SCAN": 5.49}, {"member": "Cu_Si, S = 1/2", "note": "its own record has a further note; the PAW file's error in its metal's a is large", "HSE06": 41.5, "DD-PBE0": 41.9, "r²SCAN": 48.8}, {"member": "Mn_Si, S = 5/2", "note": "its own record has a further note", "HSE06": -7.96, "DD-PBE0": -7.77, "r²SCAN": -6.39}]}, {"quantity": "the principal hyperfine coupling of ²⁹Si, for the shell and along the axis where it's largest in HSE06, in MHz", "methods_and_checks": ["These are calculated by DFT in VASP, in HSE06, a dielectric-dependent PBE0, r²SCAN and PBEsol, all at HSE06's static structure, with no spin–orbit coupling. Even in the hybrids, a small isotropic part can be off by tens of per cent or more for that reason, as each record's tests on radicals show. Each cell has one k-point. For the same spin density a coupling goes as 1/S. Against measured couplings, HSE06's median error in size was 7% for nuclei other than transition-metal guests' own, which passed our check, and 39% for those, which missed it: d³ and d⁵ ions were too small, and the d⁷ and d⁸ ions of Co, Ni and Cu too large."], "members": [{"member": "Ag_Si, S = 1/2", "note": "its own record has a further note", "HSE06": 23.2, "DD-PBE0": 20.2, "r²SCAN": 21.2}, {"member": "Au_Si, S = 1/2", "note": "its own record has a further note", "HSE06": 20.3, "DD-PBE0": 17.7, "r²SCAN": 19.3}, {"member": "Co_Si, S = 3/2", "note": "its own record has a further note", "HSE06": -2.91, "DD-PBE0": -2.74, "r²SCAN": -2.24}, {"member": "Cu_Si, S = 1/2", "note": "its own record has a further note; the PAW file's error in its metal's a is large", "HSE06": 4.7, "DD-PBE0": 4.41, "r²SCAN": 5.27}, {"member": "Mn_Si, S = 5/2", "note": "its own record has a further note", "HSE06": -6.1, "DD-PBE0": -6.02, "r²SCAN": -6.11}]}]}